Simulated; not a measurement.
{"formula": "Nb4P3", "space_group": "Cmcm", "property": "orbital make-up of the electronic states", "method": {"name": "r²SCAN, with Löwdin's projections of the states", "program": "our DFT code", "known_error": "In our tests on 61 crystals, our DFT code and VASP agreed within 0.05 eV on a centre and 1 point on a share nine times in ten, but another choice of orbitals often changes a share by 10 to 60% of itself, and typically moves a centre by 0.1 eV, or by 0.3 for an early metal's d and 0.7 for a metal's p."}, "notes": ["Our DFT code projects the states on free atoms' orbitals, made orthogonal by Löwdin's method, and our own script averages over energy, so counts and shares are approximate.", "A shell's centre is the mean energy of the middle 80% of its filled states, over all its element's atoms, and its marks are the means around their 10% and 90% points. Its count includes its share of the bonds, so a formally empty shell has one too.", "Energies are from the Fermi level, and states are counted down to −17 eV. A shell may have gaps between its marks, so its centre is a mean and needn't be a level. Weight in a distant band can pull a mark far out, and the centre too.", "Densities of states are of both spins, and are converged to about 5%, except beside narrow peaks and in dips. Those at the Fermi level are averaged over about 0.1 eV, so beside a steep edge they take in its tail.", "The rest of the states lies in shells that aren't named, such as most elements' outer s, or in no orbital, as between the atoms. Most metals' empty p shells aren't projected on, so their neighbours' counts and shares take in part of that weight."], "values": {"filled_shells": {"Nb 4d": {"electrons_per_atom": 4.4, "centre_eV": -3.08, "lower_mark_eV": -7.5, "upper_mark_eV": -0.7}, "P 3p": {"electrons_per_atom": 3.5, "centre_eV": -4.58, "lower_mark_eV": -6.4, "upper_mark_eV": -2.4}}, "states_at_the_fermi_level_per_eV_per_atom": 0.44, "mean_states_per_eV_per_atom_in_ranges_from_the_fermi_level": {"−1.5 to 0 eV": 0.45, "−0.3 to 0 eV": 0.44, "0 to 0.3 eV": 0.55, "0 to 1.5 eV": 0.63}, "shares_at_the_fermi_level_percent": {"Nb 4d": 85, "P 3p": 9, "the rest": 6}, "states_at_the_fermi_level_per_eV_per_atom_of_its_element": {"Nb 4d": 0.65, "P 3p": 0.088}}, "structure": {"cell": {"a": 3.449, "b": 14.185, "c": 18.37}, "sites": [["Nb", "4a", 0, 0, 0], ["Nb", "4c", 0, 0.0589, 0.25], ["Nb", "8f", 0, 0.2623, 0.1611], ["Nb", "8f", 0, 0.3317, 0.5292], ["Nb", "8f", 0, 0.4658, 0.1215], ["P", "4c", 0, 0.4177, 0.25], ["P", "4c", 0, 0.6957, 0.25], ["P", "8f", 0, 0.0977, 0.1176], ["P", "8f", 0, 0.1575, 0.5762]], "relaxed_in": "r²SCAN", "starting_structure": "a guess, made by putting other elements into another crystal's structure, and relaxing or resizing it with learned potentials"}, "ground_state": {"method": "r²SCAN", "program": "our DFT code", "energy_above_hull_meV_per_atom": 22, "magnetic_order": "none"}, "notes_on_the_results": {"notes": ["Within 1.5 eV of the Fermi level the density of states, per eV and atom and averaged over about 0.1 eV, is highest (0.78) at the upper end of that range. Within 1.5 eV of the Fermi level it is lowest (0.29) at −0.60 eV."]}, "run_times": {"this_property": ["Our DFT code, r²SCAN single point with density of states (28 atoms, 363 k-points, 1,600-point k-mesh for the density of states): 13 min on 16 vCPUs (Intel Xeon)."]}}